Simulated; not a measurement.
{"material": "amorphous Sr₄₈Si₄₇Ti₅ oxynitride with 27% N", "family": "silicate, aluminate and oxynitride glasses", "design": {"Al": 0, "Mg": 0, "Sr": 48, "La": 0, "Y": 0, "Sc": 0, "Ta": 0, "Ti": 5, "nitrogen": 27}, "nominal_atomic_percent": {"Sr": 20.52, "Si": 20.09, "Ti": 2.14, "O": 41.79, "N": 15.46}, "method": "One small cell of this glass, which a learned potential quenched from the melt. r²SCAN in the DFT code relaxed the atoms without spin, in a cell whose volume the potential had set, and HSE06 was run on the result. A gap lies between a cell's highest filled and lowest empty levels at Γ, so tail and defect states count. The formation energy is from the elements' crystals and O₂ and N₂ molecules, with no correction. The quench is many orders of magnitude faster than any real melt's, and the glass has no hydrogen or pores, so a deposited film may be denser or lighter. This composition may crystallise, unmix or lose nitrogen when it is really melted.", "check_against_measurements": "None of these values has been checked against measurements.", "atoms_in_the_cell": {"N": 12, "O": 32, "Si": 15, "Sr": 16, "Ti": 2}, "shows_crystalline_order": false, "formation_energy_ev_per_atom": -2.61, "r2scan_gap_ev": 2.679, "hse06_gap_ev": 3.902, "relaxation": {"converged": true, "steps": 7, "energy_change_ev": -0.183, "largest_force_left_ev_per_angstrom": 0.057}, "structure_from_the_learned_potential": {"cubic_cell_side_angstrom": 10.504, "positions_angstrom": {"N": [[9.862, 6.861, 9.717], [0.68, 7.637, 7.275], [2.233, 3.706, 1.137], [1.744, 10.386, 6.968], [6.63, 4.498, 5.336], [6.637, 1.177, 7.343], [4.294, 5.603, 1.289], [6.34, 1.817, 4.408], [5.193, 6.591, 3.929], [1.109, 4.947, 8.46], [6.512, 1.626, 10.093], [10.294, 4.832, 6.293]], "O": [[0.101, 3.292, 2.778], [8.772, 8.878, 8.598], [4.194, 2.058, 8.526], [8.534, 8.212, 1.403], [10.283, 4.602, 0.466], [0.653, 2.279, 7.619], [1.879, 6.278, 0.166], [1.244, 1.704, 5.102], [4.389, 0.209, 0.586], [9.115, 3.567, 8.538], [3.356, 0.928, 2.974], [6.872, 6.666, 9.619], [4.149, 8.838, 2.404], [9.526, 0.617, 6.421], [6.169, 3.767, 8.566], [5.055, 3.938, 3.188], [8.536, 0.593, 3.738], [6.927, 5.578, 2.097], [2.017, 9.933, 1.181], [7.025, 9.606, 5.532], [0.719, 8.873, 3.808], [6.57, 0.362, 1.996], [6.458, 9.305, 10.254], [7.741, 2.771, 2.218], [1.926, 5.981, 2.746], [5.708, 6.645, 6.676], [7.781, 6.866, 4.937], [0.897, 9.182, 9.182], [0.215, 1.92, 0.449], [4.16, 3.192, 5.475], [2.356, 5.851, 6.061], [3.383, 8.533, 8.201]], "Si": [[0.636, 1.049, 6.441], [5.381, 5.525, 2.606], [0.586, 3.312, 1.222], [10.231, 8.113, 8.667], [5.844, 2.141, 8.569], [3.434, 10.205, 1.926], [0.53, 5.627, 9.917], [1.88, 8.932, 7.77], [5.591, 3.365, 4.676], [2.631, 5.332, 1.414], [6.266, 6.187, 5.186], [6.074, 0.255, 0.41], [0.994, 5.912, 6.937], [10.474, 3.812, 7.692], [7.342, 1.461, 3.028]], "Sr": [[2.159, 1.018, 9.59], [2.859, 7.574, 4.28], [8.645, 4.623, 3.721], [0.455, 0.741, 2.957], [6.739, 8.5, 3.128], [7.632, 4.178, 0.183], [0.521, 7.976, 1.631], [1.946, 3.95, 4.322], [7.733, 5.317, 7.511], [4.254, 7.751, 0.015], [5.99, 8.873, 7.626], [4.489, 2.763, 1.182], [3.712, 0.884, 5.463], [8.885, 1.113, 8.957], [9.474, 8.707, 5.361], [4.142, 4.631, 7.447]], "Ti": [[7.489, 0.812, 5.755], [8.003, 7.882, 10.234]]}}, "structure_relaxed_by_dft": {"cubic_cell_side_angstrom": 10.504, "positions_angstrom": {"N": [[9.865, 6.878, 9.736], [0.652, 7.619, 7.266], [2.234, 3.685, 1.122], [1.795, 10.366, 6.889], [6.609, 4.529, 5.392], [6.673, 1.239, 7.343], [4.287, 5.604, 1.33], [6.328, 1.825, 4.438], [5.181, 6.595, 3.97], [1.087, 4.953, 8.455], [6.548, 1.64, 10.096], [10.332, 4.789, 6.254]], "O": [[0.084, 3.27, 2.75], [8.709, 8.817, 8.528], [4.222, 2.056, 8.532], [8.512, 8.18, 1.401], [10.278, 4.587, 0.454], [0.693, 2.271, 7.59], [1.874, 6.27, 0.185], [1.251, 1.69, 5.059], [4.402, 0.231, 0.546], [9.14, 3.542, 8.513], [3.355, 0.907, 2.92], [6.846, 6.649, 9.754], [4.172, 8.838, 2.363], [9.56, 0.601, 6.4], [6.178, 3.788, 8.588], [5.078, 3.955, 3.229], [8.513, 0.596, 3.757], [6.925, 5.58, 2.132], [2.024, 9.918, 1.145], [6.972, 9.606, 5.552], [0.679, 8.839, 3.776], [6.562, 0.356, 2.002], [6.481, 9.313, 10.274], [7.689, 2.775, 2.234], [1.897, 5.961, 2.749], [5.773, 6.721, 6.712], [7.79, 6.883, 4.93], [0.78, 9.264, 9.105], [0.217, 1.911, 0.411], [4.146, 3.2, 5.486], [2.369, 5.87, 6.073], [3.313, 8.513, 8.256]], "Si": [[0.662, 1.042, 6.407], [5.383, 5.533, 2.644], [0.582, 3.289, 1.205], [10.189, 8.102, 8.642], [5.857, 2.166, 8.589], [3.443, 10.191, 1.868], [0.527, 5.63, 9.925], [1.842, 8.949, 7.767], [5.594, 3.38, 4.715], [2.626, 5.313, 1.424], [6.276, 6.222, 5.215], [6.09, 0.273, 0.415], [0.998, 5.895, 6.921], [10.491, 3.799, 7.673], [7.324, 1.461, 3.05]], "Sr": [[2.208, 1.07, 9.563], [2.85, 7.583, 4.26], [8.638, 4.616, 3.748], [0.444, 0.715, 2.94], [6.715, 8.498, 3.131], [7.633, 4.156, 0.223], [0.516, 7.964, 1.62], [1.883, 3.968, 4.346], [7.753, 5.299, 7.526], [4.339, 7.696, 0.012], [6.018, 8.935, 7.644], [4.483, 2.736, 1.3], [3.736, 0.91, 5.379], [8.943, 1.125, 8.952], [9.483, 8.684, 5.345], [4.179, 4.654, 7.427]], "Ti": [[7.494, 0.803, 5.76], [7.993, 7.885, 10.245]]}}, "run_times": ["a learned potential's quench at 7 K/ps in LAMMPS, 4 melts to a run, 4 runs (400 to 402 atoms): 3,900 to 4,089 s each on 4 vCPUs (AMD EPYC, Intel Xeon).", "a learned potential's quench of 6 small cells in LAMMPS (80 atoms): 230 s on 4 vCPUs (Intel Xeon).", "r²SCAN relaxation, 6 runs (77 to 80 atoms): 29 to 173 s each on 16 vCPUs (AMD EPYC, Intel Xeon).", "r²SCAN single point, 6 runs (77 to 80 atoms): 6 to 10 s each on 16 vCPUs (AMD EPYC).", "HSE06 single point, 6 runs (77 to 80 atoms): 14 to 61 s each on 16 vCPUs (AMD EPYC, Intel Xeon)."]}